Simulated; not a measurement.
{"material": "P6/mmm YB₂(10-11) on P2/c InTaO₄(010)", "family": "metals on semiconductors and insulators", "design": {"substrate": "InTaO4", "film": "YB2", "fit": 1}, "method": "One abrupt interface between two stoichiometric slabs in vacuum, at 0 K, with the film strained to the substrate. Indices are on the axes of each space group's standard setting. Each crystal was relaxed beforehand in r²SCAN+rVV10 in VASP. The learned potential PET-MAD ranked its faces and endings, and with D3 chose the arrangement, and but for magnetic metals and some other magnets set the film's thinning and inner displacements and each slab's far face, which DFT holds as they are. r²SCAN+rVV10 in our DFT code (PAW, 480 eV, dipole correction) relaxed up to 6 Å on each side of the interface, and the same atoms of each slab alone, for up to three pairs of endings. The values are those of the pair with the highest work of separation less the cost of its two cuts, which is the potential's less what the bare slabs gain in DFT. Band edges are those of the unstrained bulk crystals in HSE06, plus any spin–orbit shift from r²SCAN in VASP, lined up by the atoms' potentials in each slab's middle, and followed to the interface along any field there.", "check_against_measurements": {"summary": "The barriers were compared with published measurements on 249 pairs, whatever face was measured and with a pair's two barriers related by its measured gap, and were 0.45 eV off for electrons and 0.53 for holes (root mean square), with the largest misses on wide gaps. Their differences between two substrates under one metal beat predicting none, though for electrons only narrowly without the gaps of over 5 eV, but those between two metals on one substrate didn't: they were 0.44 eV off against 0.38, though 70% of those measured at 0.2 eV or more had the right sign. The works were compared with those of 62 pairs, mostly from liquid drops on ceramics or glass and then raised by 28% (the median by which the solid metals' calculated surface energies exceed their liquids' measured surface tensions), and were 0.76 J/m² too high on average, most of all on nitrides, SiC and diamond, and their differences were worse than predicting none (1.04 against 0.54 J/m²). The dipole is unchecked. Where two metals' barriers were calculated to differ by 0.65 eV or more, the measured difference was typically a third of that, so a ranking of metals is the calculation's, and may not hold in real contacts. The 25 electron barriers that were calculated at 0.6 eV or less, with 1.5 eV or more for holes, were 0.5 eV too low on average. About a fifth of the library was added after this comparison: most of its magnets, ordered alloys and semimetals, every crystal of over 24 atoms, and those with Pr, Nd or a noble gas. Eleven electron barriers with those metals, seven of them Cr's, were then 0.77 eV off, or 0.43 without Cr on BN, which was 2.2 eV too low. Three more were stopped unfinished.", "properties": {"electron barrier": {"bar": "missed, with an error in a change of substrate of 0.63 eV, against a bar of 0.40 and 1.31 for predicting no change", "least_change_taken_as_resolved": "0.65 eV"}, "hole barrier": {"bar": "missed, with an error in a change of substrate of 0.80 eV, against a bar of 0.40 and 1.71 for predicting no change", "least_change_taken_as_resolved": "0.8 eV"}}, "failed": {"a barrier's change between two metals on one substrate": "an error of 0.44 eV, against a bar of 0.40 and 0.38 for predicting no change", "work of separation": "an error in a change of 1.04 J/m², against a bar of 0.45 and 0.54 for predicting no change"}}, "known_limit": "Against measurements of liquid metals on crystals with a gap, this method's works of separation did worse than predicting no change. They are those of ideal, clean faces, and can be many times the measured ones, above all on diamond, SiC and nitrides.", "warnings": ["Nothing tests how far the two crystals would react in time, or whether this interface could be grown. Other faces, endings or oxygen contents can give very different values."], "caution": "Some of these results are doubtful; see the notes after them.", "substrate": {"formula": "InTaO4", "space_group": "P2/c", "lattice_lengths_A": [4.837, 5.782, 5.162], "face": "(010)", "cells_in_the_ending": 1, "outer_planes_before_relaxing": "O₂, In at 0.3 Å, Ta at 1.2 Å, O₂ at 1.6 Å", "on_the_relaxed_bare_face": "each element's outermost atom lies at a depth of 0.0 Å for O, 0.5 Å for In and 1.1 Å for Ta", "hse06_gap_eV": 5.36, "r2scan_rvv10_gap_without_spin_orbit_coupling_eV": 4.31, "spin_orbit_coupling_included": true, "bare_ionisation_energy_eV": 8.05, "bare_electron_affinity_eV": 2.69}, "film": {"formula": "YB2", "space_group": "P6/mmm", "lattice_lengths_A": [3.296, 3.296, 3.86], "face": "(10-11)", "cells_in_the_ending": 1, "outer_planes_before_relaxing": "B, Y at 0.4 Å, B at 0.8 Å, B at 2.3 Å", "on_the_relaxed_bare_face": "each element's outermost atom lies at a depth of 0.0 Å for Y and 0.0 Å for B", "note": "The lattice lengths are the unstrained crystal's, and the bare levels the strained film's.", "bare_work_function_eV": 3.48}, "fit": "3 cells of YB₂(10-11) on 2 of InTaO₄(010), with [01-1-1] along [101], in 49.9 Å² and 150 atoms; the film is strained by +4.8% and +0.4% in the plane and −0.7% along its normal", "values": {"electron_barrier_eV": 1.11, "hole_barrier_eV": 4.25, "work_of_separation_J_per_m2": 2.2, "shortest_distance_across_A": 1.52, "interface_dipole_eV": -0.33}, "standard_errors": {}, "definitions": {"electron_barrier_eV": "The substrate's conduction edge less the Fermi level.", "hole_barrier_eV": "The Fermi level less the substrate's valence edge.", "work_of_separation_J_per_m2": "The energy to part the interface into two relaxed slabs, with the film still strained.", "shortest_distance_across_A": "The shortest distance between an atom of the substrate and one of the film.", "interface_dipole_eV": "How far joining raises the film's levels against the substrate's, from where a common vacuum level puts them."}, "search": ["the learned potential PET-MAD, with D3's dispersion, relaxed 32 placings, and has a work of separation of 2.50 J/m² for this one", "InTaO₄ ends, before relaxing and in one cell of its face, in O₂, In at 0.3 Å, Ta at 1.2 Å, O₂ at 1.6 Å", "YB₂ ends, before relaxing and in one cell of its face, in B, Y at 0.4 Å, B at 0.8 Å, B at 2.3 Å"], "other_endings": [], "bonding": "shortest distance across 1.52 Å (B–O, the film's atom first); contacts within 1.17 times their covalent radii and 0.7 Å of both atoms' shortest: B–O 2.0 per nm² at 1.52 Å, Y–O 6.0 per nm² at 2.27–2.36 Å, B–In 4.0 per nm² at 2.29–2.37 Å", "structure": {"cell_A": [[-4.718, 5.161, 0.0], [-4.957, -5.161, 0.0], [0.0, 0.0, 50.4]], "symbols": "O O In Ta O O O O Ta In O O O O In Ta O O O O Ta In O O O O In Ta O O O O Ta In O O O O In Ta O O O O Ta In O O O O In Ta O O O O Ta In O O O O In Ta O O O O Ta In O O O O In Ta O O O O Ta In O O O O In Ta O O O O Ta In O O B Y B B Y B B Y B B Y B B Y B B Y B B Y B B Y B B Y B B Y B B Y B B Y B B Y B B Y B B Y B B Y B B Y B B Y B", "substrate_atoms": 96, "positions_from_the_learned_potential_A": [[-3.53, 2.28, 7.54], [-1.25, 0.31, 7.54], [-4.75, 3.88, 8.07], [-2.39, 1.29, 8.65], [-8.32, -0.27, 9.17], [-6.25, -2.31, 9.17], [-1.37, 0.31, 10.32], [-3.41, 2.28, 10.32], [-7.29, -1.29, 10.77], [-4.81, 1.29, 11.57], [-6.05, -2.07, 11.95], [-8.52, -0.51, 11.95], [-3.63, 2.07, 13.3], [-1.15, 0.51, 13.3], [-4.75, 3.87, 13.64], [-2.39, 1.29, 14.5], [-8.3, -0.33, 14.92], [-6.27, -2.25, 14.92], [-1.37, 0.33, 16.1], [-3.41, 2.25, 16.1], [-7.29, -1.29, 16.51], [-4.81, 1.29, 17.37], [-6.05, -2.07, 17.71], [-8.52, -0.51, 17.71], [-3.63, 2.07, 19.08], [-1.15, 0.51, 19.08], [-4.75, 3.87, 19.42], [-2.39, 1.29, 20.28], [-8.3, -0.33, 20.7], [-6.27, -2.25, 20.7], [-1.37, 0.33, 21.88], [-3.41, 2.25, 21.88], [-7.29, -1.29, 22.29], [-4.81, 1.29, 23.15], [-6.05, -2.07, 23.49], [-8.52, -0.51, 23.49], [-3.59, 2.09, 24.84], [-1.12, 0.56, 24.92], [-4.74, 3.88, 25.11], [-2.38, 1.35, 26.07], [-8.42, -0.31, 26.52], [-6.36, -2.13, 26.54], [-1.25, 0.42, 27.77], [-3.58, 2.25, 27.63], [-7.49, -1.29, 28.07], [-4.75, 1.17, 29.04], [-6.4, -2.25, 29.22], [-8.49, -0.83, 29.82], [-3.65, -2.88, 7.54], [-6.09, 0.31, 7.54], [-4.87, -1.29, 8.07], [-7.23, 1.29, 8.65], [-3.48, -0.27, 9.17], [-6.13, 2.85, 9.17], [-6.21, 0.31, 10.32], [-3.53, -2.88, 10.32], [-2.45, -1.29, 10.77], [-4.93, -3.87, 11.57], [-5.93, 3.09, 11.95], [-3.69, -0.51, 11.95], [-3.75, -3.09, 13.3], [-5.99, 0.51, 13.3], [-4.87, -1.29, 13.64], [-7.23, 1.29, 14.5], [-3.47, -0.33, 14.92], [-6.15, 2.91, 14.92], [-6.21, 0.33, 16.1], [-3.53, -2.91, 16.1], [-2.45, -1.29, 16.51], [-4.93, -3.87, 17.37], [-5.93, 3.09, 17.71], [-3.69, -0.51, 17.71], [-3.75, -3.09, 19.08], [-5.99, 0.51, 19.08], [-4.87, -1.29, 19.42], [-7.23, 1.29, 20.28], [-3.47, -0.33, 20.7], [-6.15, 2.91, 20.7], [-6.21, 0.33, 21.88], [-3.53, -2.91, 21.88], [-2.45, -1.29, 22.29], [-4.93, -3.87, 23.15], [-5.93, 3.09, 23.49], [-3.69, -0.51, 23.49], [-3.72, -3.1, 24.83], [-5.98, 0.48, 24.95], [-4.85, -1.3, 25.19], [-7.28, 1.28, 26.07], [-3.41, -0.28, 26.41], [-6.08, 2.86, 26.39], [-6.42, 0.35, 27.91], [-3.56, -2.81, 27.47], [-2.27, -1.26, 27.89], [-4.76, -3.53, 29.02], [-6.15, 2.97, 29.3], [-3.52, -0.66, 29.13], [-3.97, 0.75, 42.86], [-6.07, 2.48, 42.86], [-3.36, 2.48, 42.36], [-7.02, 0.74, 40.88], [-4.34, 0.75, 40.42], [-6.4, 2.48, 40.12], [-5.3, 2.47, 38.58], [-2.58, 2.48, 38.2], [-4.74, 0.76, 37.8], [-3.62, 0.75, 36.31], [-5.7, 2.48, 35.92], [-2.98, 2.49, 35.53], [-6.74, 0.75, 34.01], [-3.99, 0.74, 33.67], [-6.11, 2.54, 33.26], [-4.94, 2.48, 31.93], [-7.08, 0.78, 31.26], [-4.5, 0.85, 31.26], [-3.89, 4.19, 42.86], [-1.27, 0.76, 42.86], [-8.24, 0.76, 42.36], [-2.22, -0.98, 40.88], [-4.26, 4.19, 40.42], [-1.61, 0.76, 40.12], [-5.46, -4.42, 38.58], [-7.45, 0.75, 38.2], [-4.66, 4.2, 37.8], [-8.5, -0.97, 36.31], [-0.91, 0.75, 35.92], [-7.86, 0.77, 35.53], [-1.94, -0.97, 34.03], [-3.93, 4.21, 33.67], [-1.33, 0.74, 33.26], [-5.18, -4.44, 31.83], [-2.38, -1.02, 31.1], [-4.32, 4.29, 31.13], [-4.05, -2.69, 42.86], [-6.15, -0.96, 42.86], [-3.44, -0.96, 42.36], [-7.1, -2.7, 40.88], [-4.42, -2.69, 40.42], [-6.48, -0.96, 40.12], [-5.38, -0.97, 38.58], [-2.65, -0.97, 38.2], [-4.82, -2.68, 37.8], [-3.7, -2.7, 36.31], [-5.78, -0.97, 35.92], [-3.06, -0.96, 35.53], [-6.82, -2.7, 34.03], [-4.08, -2.68, 33.66], [-6.2, -0.95, 33.24], [-5.05, -0.95, 31.85], [-7.2, -2.64, 31.28], [-4.49, -2.83, 31.24]], "relaxed_positions_A": [[-3.53, 2.28, 7.54], [-1.25, 0.31, 7.54], [-4.75, 3.88, 8.07], [-2.39, 1.29, 8.65], [-8.32, -0.27, 9.17], [-6.25, -2.31, 9.17], [-1.37, 0.31, 10.32], [-3.41, 2.28, 10.32], [-7.29, -1.29, 10.77], [-4.81, 1.29, 11.57], [-6.05, -2.07, 11.95], [-8.52, -0.51, 11.95], [-3.63, 2.07, 13.3], [-1.15, 0.51, 13.3], [-4.75, 3.87, 13.64], [-2.39, 1.29, 14.5], [-8.3, -0.33, 14.92], [-6.27, -2.25, 14.92], [-1.37, 0.33, 16.1], [-3.41, 2.25, 16.1], [-7.29, -1.29, 16.51], [-4.81, 1.29, 17.37], [-6.05, -2.07, 17.71], [-8.52, -0.51, 17.71], [-3.63, 2.07, 19.08], [-1.15, 0.51, 19.08], [-4.75, 3.87, 19.42], [-2.39, 1.29, 20.28], [-8.3, -0.33, 20.7], [-6.27, -2.25, 20.7], [-1.37, 0.33, 21.88], [-3.41, 2.25, 21.88], [-7.29, -1.29, 22.29], [-4.81, 1.29, 23.15], [-6.05, -2.07, 23.49], [-8.52, -0.51, 23.49], [-3.59, 2.1, 24.83], [-1.13, 0.56, 24.89], [-4.74, 3.88, 25.15], [-2.37, 1.36, 26.07], [-8.43, -0.29, 26.53], [-6.38, -2.11, 26.55], [-1.3, 0.45, 27.71], [-3.58, 2.28, 27.64], [-7.53, -1.27, 28.12], [-4.76, 1.17, 29.05], [-6.37, -2.19, 29.23], [-8.51, -0.89, 29.89], [-3.65, -2.88, 7.54], [-6.09, 0.31, 7.54], [-4.87, -1.29, 8.07], [-7.23, 1.29, 8.65], [-3.48, -0.27, 9.17], [-6.13, 2.85, 9.17], [-6.21, 0.31, 10.32], [-3.53, -2.88, 10.32], [-2.45, -1.29, 10.77], [-4.93, -3.87, 11.57], [-5.93, 3.09, 11.95], [-3.69, -0.51, 11.95], [-3.75, -3.09, 13.3], [-5.99, 0.51, 13.3], [-4.87, -1.29, 13.64], [-7.23, 1.29, 14.5], [-3.47, -0.33, 14.92], [-6.15, 2.91, 14.92], [-6.21, 0.33, 16.1], [-3.53, -2.91, 16.1], [-2.45, -1.29, 16.51], [-4.93, -3.87, 17.37], [-5.93, 3.09, 17.71], [-3.69, -0.51, 17.71], [-3.75, -3.09, 19.08], [-5.99, 0.51, 19.08], [-4.87, -1.29, 19.42], [-7.23, 1.29, 20.28], [-3.47, -0.33, 20.7], [-6.15, 2.91, 20.7], [-6.21, 0.33, 21.88], [-3.53, -2.91, 21.88], [-2.45, -1.29, 22.29], [-4.93, -3.87, 23.15], [-5.93, 3.09, 23.49], [-3.69, -0.51, 23.49], [-3.73, -3.1, 24.81], [-5.99, 0.48, 24.92], [-4.86, -1.31, 25.24], [-7.27, 1.28, 26.07], [-3.44, -0.24, 26.4], [-6.1, 2.86, 26.39], [-6.44, 0.37, 27.88], [-3.59, -2.75, 27.41], [-2.28, -1.23, 27.89], [-4.7, -3.43, 29.04], [-6.13, 3.02, 29.27], [-3.56, -0.68, 29.12], [-3.97, 0.73, 42.93], [-6.07, 2.46, 42.94], [-3.36, 2.46, 42.43], [-7.02, 0.72, 40.95], [-4.34, 0.73, 40.49], [-6.4, 2.46, 40.19], [-5.3, 2.45, 38.65], [-2.57, 2.45, 38.27], [-4.74, 0.74, 37.88], [-3.62, 0.73, 36.38], [-5.7, 2.45, 35.99], [-2.98, 2.47, 35.6], [-6.73, 0.73, 34.08], [-3.97, 0.73, 33.71], [-6.09, 2.54, 33.32], [-4.95, 2.49, 31.97], [-7.11, 0.74, 31.32], [-4.5, 0.84, 31.3], [-3.89, 4.17, 42.93], [-1.27, 0.74, 42.94], [-8.24, 0.74, 42.43], [-2.22, -1.0, 40.95], [-4.26, 4.17, 40.49], [-1.6, 0.74, 40.19], [-5.46, -4.44, 38.65], [-7.45, 0.73, 38.27], [-4.66, 4.18, 37.88], [-8.49, -1.0, 36.38], [-0.9, 0.73, 35.99], [-7.86, 0.75, 35.6], [-1.94, -0.98, 34.08], [-3.9, 4.2, 33.73], [-1.3, 0.73, 33.32], [-5.14, -4.42, 31.92], [-2.4, -1.03, 31.1], [-4.32, 4.24, 31.2], [-4.05, -2.71, 42.93], [-6.15, -0.98, 42.94], [-3.44, -0.98, 42.43], [-7.1, -2.72, 40.95], [-4.42, -2.71, 40.49], [-6.48, -0.98, 40.19], [-5.38, -0.99, 38.65], [-2.65, -0.99, 38.27], [-4.82, -2.7, 37.88], [-3.7, -2.72, 36.38], [-5.78, -0.99, 35.99], [-3.07, -0.97, 35.6], [-6.81, -2.72, 34.09], [-4.05, -2.7, 33.73], [-6.19, -0.97, 33.3], [-5.04, -0.97, 31.93], [-7.2, -2.63, 31.3], [-4.51, -2.81, 31.32]], "largest_force_eV_per_A": 0.055}, "notes_on_the_results": {"warnings": ["The crystals have begun to react or mix, and the values include that. These atoms have lost at least half of their shortest bonds to their own crystal, and are bonded to the other: 1 O of InTaO₄ (from In to B)."]}, "run_times": ["structure search with the learned potential PET-MAD and D3 (150 atoms): 352 s on 16 vCPUs (AMD EPYC).", "r²SCAN+rVV10 potentials and edges of a bulk crystal in our DFT code (12 atoms): 5 s on 16 vCPUs (AMD EPYC).", "HSE06 band edges of a bulk crystal in our DFT code (12 atoms): 8 s on 16 vCPUs (AMD EPYC).", "r²SCAN+rVV10 relaxation of a slab in our DFT code, 3 runs (54 to 150 atoms): 58 to 303 s each on 16 vCPUs (AMD EPYC).", "r²SCAN+rVV10 single point of a slab in our DFT code (150 atoms): 144 s on 60 vCPUs (AMD EPYC).", "r²SCAN+rVV10 single point of a slab in our DFT code, 2 runs (54 to 96 atoms): 41 to 88 s each on 16 vCPUs (AMD EPYC)."]}